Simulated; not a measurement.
{"material": "Pmc2₁ ScAlN₂(110) [wurtzite (10-10)] on P3₂21 SiO₂(01-11)", "family": "junctions of semiconductors and insulators", "design": {"substrate": "SiO2", "film": "ScAlN2", "fit": 1}, "method": "One abrupt interface between two stoichiometric slabs in vacuum, at 0 K, with the film strained to the substrate. Indices are on the axes of each space group's standard setting. Each crystal was relaxed beforehand in r²SCAN+rVV10 in VASP. The learned potential PET-MAD ranked its faces and endings, and with D3 chose the arrangement, and but for magnetic metals and some other magnets set the film's thinning and inner displacements and each slab's far face, which DFT holds as they are. r²SCAN+rVV10 in our DFT code (PAW, 480 eV, dipole correction) relaxed up to 6 Å on each side of the interface, and the same atoms of each slab alone, for up to three pairs of endings. The values are those of the pair with the highest work of separation less the cost of its two cuts, which is the potential's less what the bare slabs gain in DFT. Band edges are those of the unstrained bulk crystals in HSE06, plus any spin–orbit shift from r²SCAN in VASP, lined up by the atoms' potentials in each slab's middle, and followed to the interface along any field there.", "check_against_measurements": {"summary": "The valence offsets were compared with published measurements on 103 pairs, whatever face was measured, and the conduction offsets on 40, many of them derived from measured gaps. They were 0.91 and 0.93 eV off (root mean square). Half of the valence offsets were within 0.38 eV, but 19 missed by over 1 eV, and the worst by 3.9 eV. Sorted afterwards, those with a face that is said to be made neutral by a partly filled plane, or with a warning of a field, did no better than predicting no change, and those with a gap of over 6 eV were about 1.2 eV off. The work and the dipole are unchecked. About a fifth of the library was added after this comparison: most of its magnets, ordered alloys and semimetals, every crystal of over 24 atoms, and those with Pr, Nd or a noble gas.", "properties": {"valence offset": {"bar": "missed, with a mean error in a change of 0.92 eV, against a bar of 0.35 and 1.76 for predicting no change", "least_change_taken_as_resolved": "0.95 eV"}, "conduction offset": {"bar": "missed, with a mean error in a change of 0.70 eV, against a bar of 0.35 and 1.42 for predicting no change", "least_change_taken_as_resolved": "0.95 eV"}}}, "warnings": ["ScAlN₂ is a small ordered cell, which stands for a crystal whose mixed atoms are usually disordered. Its gap and band edges may differ from a random one's by a few tenths of an eV.", "Nothing tests how far the two crystals would react in time, or whether this interface could be grown. Other faces, endings or oxygen contents can give very different values."], "caution": "Some of these results are doubtful; see the notes after them.", "substrate": {"formula": "SiO2", "space_group": "P3_221", "lattice_lengths_A": [4.874, 4.874, 5.383], "face": "(01-11)", "cells_in_the_ending": 1, "outer_planes_before_relaxing": "O, SiO at 0.9 Å, SiO₂ at 1.3 Å, SiO at 1.7 Å", "on_the_relaxed_bare_face": "each element's outermost atom lies at a depth of 0.0 Å for O and 0.9 Å for Si", "hse06_gap_eV": 7.86, "r2scan_rvv10_gap_without_spin_orbit_coupling_eV": 6.59, "spin_orbit_coupling_included": false, "bare_ionisation_energy_eV": 9.23, "bare_electron_affinity_eV": 1.36}, "film": {"formula": "ScAlN2", "space_group": "Pmc2_1", "lattice_lengths_A": [3.322, 5.916, 4.934], "face": "(110)", "cells_in_the_ending": 1, "outer_planes_before_relaxing": "ScAlN₂, ScAlN₂ at 1.0 Å, ScAlN₂ at 3.0 Å", "on_the_relaxed_bare_face": "each element's outermost atom lies at a depth of 0.0 Å for Sc, 0.1 Å for N and 0.5 Å for Al", "note": "The lattice lengths are the unstrained crystal's, and the bare levels the strained film's.", "hse06_gap_eV": 4.21, "r2scan_rvv10_gap_without_spin_orbit_coupling_eV": 3.37, "spin_orbit_coupling_included": false, "bare_ionisation_energy_eV": 5.22, "bare_electron_affinity_eV": 1.01}, "fit": "2 cells of ScAlN₂(110) on 2 of SiO₂(01-11), with [001] along [2-1-10], in 66.7 Å² and 220 atoms; the film is strained by +0.8% and −1.2% in the plane and +0.2% along its normal", "values": {"valence_offset_eV": 3.18, "conduction_offset_eV": -0.47, "work_of_separation_J_per_m2": 2.01, "shortest_distance_across_A": 1.7, "interface_dipole_eV": -0.82, "alignment": "straddling (type I), with the lower conduction edge in ScAlN₂ and the higher valence edge in ScAlN₂"}, "standard_errors": {}, "definitions": {"valence_offset_eV": "The film's valence edge less the substrate's.", "conduction_offset_eV": "The film's conduction edge less the substrate's.", "work_of_separation_J_per_m2": "The energy to part the interface into two relaxed slabs, with the film still strained.", "shortest_distance_across_A": "The shortest distance between an atom of the substrate and one of the film.", "interface_dipole_eV": "How far joining raises the film's levels against the substrate's, from where a common vacuum level puts them."}, "search": ["the learned potential PET-MAD, with D3's dispersion, relaxed 32 placings, and has a work of separation of 2.09 J/m² for this one", "SiO₂ ends, before relaxing and in one cell of its face, in O, SiO at 0.9 Å, SiO₂ at 1.3 Å, SiO at 1.7 Å", "ScAlN₂ ends, before relaxing and in one cell of its face, in ScAlN₂, ScAlN₂ at 1.0 Å, ScAlN₂ at 3.0 Å", "ScAlN₂'s indices are on its ordered cell's axes, and its (110) is the (10-10) face of its parent wurtzite"], "other_endings": [], "bonding": "shortest distance across 1.70 Å (N–Si, the film's atom first); contacts within 1.17 times their covalent radii and 0.7 Å of both atoms' shortest: N–Si 3.0 per nm² at 1.70–1.71 Å, Al–O 3.0 per nm² at 1.86–2.10 Å, Sc–O 6.0 per nm² at 2.24–2.47 Å", "structure": {"cell_A": [[4.874, 0.0, 0.0], [0.0, 13.681, 0.0], [0.0, 0.0, 51.84]], "symbols": "O Si O O Si O O Si O O Si O O Si O O Si O O Si O O Si O O Si O O Si O O Si O O Si O O Si O O Si O O Si O O Si O O Si O O Si O O Si O O Si O O Si O O Si O O Si O O Si O O Si O O Si O O Si O O Si O O Si O O Si O O Si O O Si O O Si O O Si O O Si O O Si O N Sc Al N N Al Sc N N Sc Al N N Al Sc N N Sc Al N N Al Sc N N Sc Al N N Al Sc N N Sc Al N N Al Sc N N Sc Al N N Al Sc N N Sc Al N N Al Sc N N Sc Al N N Al Sc N N Sc Al N N Al Sc N N Sc Al N N Al Sc N N Sc Al N N Al Sc N N Sc Al N N Al Sc N N Sc Al N N Al Sc N N Sc Al N N Al Sc N", "substrate_atoms": 108, "positions_from_the_learned_potential_A": [[3.54, 5.48, 6.65], [3.81, 0.56, 8.62], [1.81, 3.47, 7.44], [4.76, 1.62, 7.91], [2.73, 4.82, 7.76], [2.3, 0.99, 8.46], [1.65, 5.86, 8.55], [1.31, 2.27, 8.33], [3.58, 4.31, 9.12], [1.1, 2.71, 9.89], [3.59, 4.7, 10.65], [4.15, 0.84, 10.56], [4.59, 5.97, 10.93], [0.17, 2.24, 11.08], [2.18, 5.14, 11.28], [4.02, 3.39, 11.51], [1.16, 6.33, 11.5], [1.11, 1.92, 12.34], [1.11, 6.65, 13.08], [1.13, 2.18, 13.93], [4.11, 5.11, 14.08], [2.09, 3.44, 14.25], [0.17, 6.4, 14.37], [4.53, 2.52, 14.48], [1.67, 0.85, 14.66], [3.57, 3.78, 14.8], [1.11, 6.16, 15.66], [3.54, 4.04, 16.4], [1.13, 6.42, 17.26], [1.67, 2.51, 17.4], [4.53, 0.84, 17.58], [2.61, 3.8, 17.69], [4.53, 6.76, 17.81], [1.67, 5.08, 17.98], [1.13, 1.18, 18.13], [3.54, 3.55, 18.98], [1.11, 1.44, 19.72], [3.57, 3.85, 20.57], [1.56, 6.82, 20.52], [4.51, 5.13, 20.8], [0.32, 1.31, 21.12], [2.1, 4.25, 21.15], [4.21, 2.57, 21.34], [1.09, 5.51, 21.33], [1.49, 1.23, 22.29], [0.96, 5.94, 22.89], [1.5, 1.32, 23.9], [4.21, 4.16, 23.95], [2.46, 2.42, 24.68], [0.16, 5.53, 24.23], [4.86, 1.63, 24.32], [3.86, 6.66, 24.6], [4.05, 2.89, 24.94], [1.24, 5.26, 25.41], [1.11, 12.32, 6.65], [1.37, 7.4, 8.62], [4.25, 10.31, 7.44], [2.32, 8.46, 7.91], [0.29, 11.66, 7.76], [4.74, 7.83, 8.46], [4.08, 12.7, 8.55], [3.75, 9.11, 8.33], [1.14, 11.15, 9.12], [3.54, 9.55, 9.89], [1.16, 11.54, 10.65], [1.71, 7.68, 10.56], [2.15, 12.81, 10.93], [2.61, 9.08, 11.08], [4.62, 11.98, 11.28], [1.58, 10.23, 11.51], [3.6, 13.17, 11.5], [3.54, 8.76, 12.34], [3.54, 13.49, 13.08], [3.57, 9.02, 13.93], [1.67, 11.96, 14.08], [4.53, 10.28, 14.25], [2.61, 13.24, 14.37], [2.09, 9.36, 14.48], [4.11, 7.69, 14.66], [1.13, 10.62, 14.8], [3.54, 13.0, 15.66], [1.11, 10.88, 16.4], [3.57, 13.26, 17.26], [4.11, 9.35, 17.4], [2.09, 7.68, 17.58], [0.17, 10.64, 17.69], [2.09, 13.6, 17.81], [4.11, 11.92, 17.98], [3.57, 8.02, 18.13], [1.11, 10.39, 18.98], [3.54, 8.28, 19.72], [1.19, 10.74, 20.55], [4.27, 13.66, 21.13], [2.17, 12.0, 20.84], [2.51, 8.05, 20.93], [4.59, 11.06, 21.09], [1.71, 9.41, 21.29], [3.62, 12.25, 21.53], [3.2, 7.65, 22.33], [3.44, 12.18, 23.13], [3.2, 7.97, 23.89], [1.21, 10.93, 23.96], [4.16, 9.24, 24.09], [2.39, 11.97, 24.32], [1.77, 8.36, 24.67], [1.86, 13.55, 24.61], [0.62, 9.68, 24.86], [2.96, 11.45, 25.71], [2.25, 1.47, 45.05], [4.24, 1.52, 45.19], [4.08, 5.01, 44.71], [2.34, 5.11, 45.07], [4.78, 13.46, 44.26], [1.81, 13.51, 44.23], [1.86, 3.33, 44.21], [4.56, 3.32, 44.1], [2.14, 13.5, 42.26], [4.3, 13.58, 42.23], [4.18, 3.35, 42.18], [2.31, 3.46, 42.17], [4.75, 4.94, 41.38], [1.77, 5.02, 41.31], [1.87, 1.69, 41.26], [4.56, 1.73, 41.21], [2.13, 5.02, 39.4], [4.29, 5.07, 39.38], [4.19, 1.72, 39.31], [2.31, 1.81, 39.25], [4.74, 3.29, 38.47], [1.75, 3.38, 38.41], [1.86, 0.03, 38.35], [4.56, 0.08, 38.32], [2.13, 3.38, 36.5], [4.29, 3.43, 36.47], [4.19, 0.08, 36.41], [2.31, 0.17, 36.35], [4.74, 1.66, 35.56], [1.75, 1.74, 35.5], [1.86, 5.23, 35.44], [4.56, 5.28, 35.42], [2.13, 1.74, 33.59], [4.29, 1.79, 33.57], [4.19, 5.28, 33.51], [2.31, 5.37, 33.45], [4.74, 0.02, 32.66], [1.75, 0.1, 32.6], [1.86, 3.59, 32.54], [4.56, 3.64, 32.52], [2.1, 0.13, 30.71], [4.28, 0.14, 30.63], [4.18, 3.63, 30.63], [2.3, 3.71, 30.57], [4.75, 5.16, 29.76], [1.76, 5.27, 29.72], [1.82, 1.97, 29.62], [4.52, 2.05, 29.61], [2.15, 5.16, 27.85], [4.3, 5.23, 27.77], [4.13, 1.88, 27.75], [2.22, 2.08, 27.56], [4.59, 3.29, 26.52], [1.6, 3.71, 26.77], [1.81, 0.17, 26.83], [4.63, 0.23, 27.08], [2.25, 8.31, 45.05], [4.24, 8.36, 45.19], [4.08, 11.85, 44.71], [2.34, 11.95, 45.07], [4.78, 6.62, 44.26], [1.81, 6.67, 44.23], [1.86, 10.17, 44.21], [4.56, 10.16, 44.1], [2.14, 6.66, 42.26], [4.3, 6.74, 42.23], [4.18, 10.19, 42.18], [2.31, 10.3, 42.17], [4.75, 11.78, 41.38], [1.77, 11.86, 41.31], [1.87, 8.53, 41.26], [4.56, 8.57, 41.21], [2.13, 11.86, 39.4], [4.29, 11.91, 39.38], [4.19, 8.56, 39.31], [2.31, 8.65, 39.25], [4.74, 10.14, 38.47], [1.75, 10.22, 38.41], [1.86, 6.87, 38.35], [4.56, 6.92, 38.32], [2.13, 10.22, 36.5], [4.29, 10.27, 36.47], [4.19, 6.92, 36.41], [2.31, 7.01, 36.35], [4.74, 8.5, 35.56], [1.75, 8.58, 35.5], [1.86, 12.07, 35.44], [4.56, 12.12, 35.42], [2.13, 8.58, 33.59], [4.29, 8.63, 33.57], [4.19, 12.12, 33.51], [2.31, 12.21, 33.45], [4.74, 6.86, 32.66], [1.75, 6.94, 32.6], [1.86, 10.43, 32.54], [4.56, 10.48, 32.52], [2.15, 6.92, 30.68], [4.36, 6.99, 30.62], [4.21, 10.5, 30.63], [2.33, 10.55, 30.58], [4.72, 12.04, 29.74], [1.73, 12.14, 29.8], [1.95, 8.78, 29.63], [4.68, 8.92, 29.66], [2.12, 12.13, 27.99], [4.36, 12.06, 27.66], [4.4, 8.76, 27.75], [2.57, 8.9, 27.63], [0.34, 10.09, 26.49], [2.04, 10.54, 27.04], [1.84, 6.98, 26.69], [4.84, 7.08, 27.29]], "relaxed_positions_A": [[3.54, 5.48, 6.65], [3.81, 0.56, 8.62], [1.81, 3.47, 7.44], [4.76, 1.62, 7.91], [2.73, 4.82, 7.76], [2.3, 0.99, 8.46], [1.65, 5.86, 8.55], [1.31, 2.27, 8.33], [3.58, 4.31, 9.12], [1.1, 2.71, 9.89], [3.59, 4.7, 10.65], [4.15, 0.84, 10.56], [4.59, 5.97, 10.93], [0.17, 2.24, 11.08], [2.18, 5.14, 11.28], [4.02, 3.39, 11.51], [1.16, 6.33, 11.5], [1.11, 1.92, 12.34], [1.11, 6.65, 13.08], [1.13, 2.18, 13.93], [4.11, 5.11, 14.08], [2.09, 3.44, 14.25], [0.17, 6.4, 14.37], [4.53, 2.52, 14.48], [1.67, 0.85, 14.66], [3.57, 3.78, 14.8], [1.11, 6.16, 15.66], [3.54, 4.04, 16.4], [1.13, 6.42, 17.26], [1.67, 2.51, 17.4], [4.53, 0.84, 17.58], [2.61, 3.8, 17.69], [4.53, 6.76, 17.81], [1.67, 5.08, 17.98], [1.13, 1.18, 18.13], [3.54, 3.55, 18.98], [1.11, 1.44, 19.72], [3.56, 3.85, 20.57], [1.56, 6.81, 20.5], [4.5, 5.13, 20.79], [0.32, 1.3, 21.12], [2.09, 4.24, 21.14], [4.2, 2.56, 21.33], [1.09, 5.51, 21.34], [1.48, 1.23, 22.29], [0.97, 5.94, 22.89], [1.5, 1.32, 23.9], [4.24, 4.15, 23.94], [2.47, 2.41, 24.66], [0.18, 5.52, 24.25], [4.87, 1.63, 24.33], [3.88, 6.65, 24.59], [4.06, 2.89, 24.95], [1.27, 5.26, 25.4], [1.11, 12.32, 6.65], [1.37, 7.4, 8.62], [4.25, 10.31, 7.44], [2.32, 8.46, 7.91], [0.29, 11.66, 7.76], [4.74, 7.83, 8.46], [4.08, 12.7, 8.55], [3.75, 9.11, 8.33], [1.14, 11.15, 9.12], [3.54, 9.55, 9.89], [1.16, 11.54, 10.65], [1.71, 7.68, 10.56], [2.15, 12.81, 10.93], [2.61, 9.08, 11.08], [4.62, 11.98, 11.28], [1.58, 10.23, 11.51], [3.6, 13.17, 11.5], [3.54, 8.76, 12.34], [3.54, 13.49, 13.08], [3.57, 9.02, 13.93], [1.67, 11.96, 14.08], [4.53, 10.28, 14.25], [2.61, 13.24, 14.37], [2.09, 9.36, 14.48], [4.11, 7.69, 14.66], [1.13, 10.62, 14.8], [3.54, 13.0, 15.66], [1.11, 10.88, 16.4], [3.57, 13.26, 17.26], [4.11, 9.35, 17.4], [2.09, 7.68, 17.58], [0.17, 10.64, 17.69], [2.09, 13.6, 17.81], [4.11, 11.92, 17.98], [3.57, 8.02, 18.13], [1.11, 10.39, 18.98], [3.54, 8.28, 19.72], [1.18, 10.73, 20.55], [4.26, 13.66, 21.12], [2.16, 12.0, 20.84], [2.51, 8.05, 20.94], [4.58, 11.05, 21.08], [1.71, 9.4, 21.28], [3.61, 12.25, 21.53], [3.21, 7.64, 22.32], [3.45, 12.18, 23.13], [3.21, 7.97, 23.9], [1.22, 10.92, 23.94], [4.18, 9.23, 24.07], [2.4, 11.97, 24.32], [1.78, 8.36, 24.66], [1.84, 13.53, 24.59], [0.63, 9.68, 24.87], [2.96, 11.47, 25.72], [2.25, 1.47, 45.06], [4.24, 1.52, 45.21], [4.08, 5.01, 44.73], [2.34, 5.11, 45.09], [4.78, 13.46, 44.28], [1.8, 13.51, 44.25], [1.86, 3.33, 44.22], [4.56, 3.32, 44.12], [2.14, 13.5, 42.28], [4.3, 13.58, 42.24], [4.18, 3.35, 42.19], [2.31, 3.46, 42.19], [4.74, 4.94, 41.39], [1.76, 5.02, 41.32], [1.86, 1.69, 41.27], [4.56, 1.73, 41.22], [2.12, 5.02, 39.41], [4.29, 5.07, 39.39], [4.19, 1.72, 39.33], [2.31, 1.8, 39.27], [4.74, 3.29, 38.48], [1.75, 3.38, 38.42], [1.86, 0.03, 38.36], [4.56, 0.08, 38.34], [2.12, 3.38, 36.51], [4.29, 3.43, 36.49], [4.19, 0.08, 36.43], [2.31, 0.17, 36.37], [4.74, 1.65, 35.58], [1.75, 1.74, 35.52], [1.86, 5.23, 35.46], [4.56, 5.28, 35.43], [2.12, 1.74, 33.61], [4.29, 1.79, 33.58], [4.19, 5.28, 33.52], [2.31, 5.37, 33.46], [4.74, 0.01, 32.68], [1.75, 0.1, 32.61], [1.86, 3.59, 32.55], [4.56, 3.64, 32.53], [2.11, 0.14, 30.71], [4.29, 0.15, 30.65], [4.17, 3.64, 30.65], [2.29, 3.71, 30.58], [4.75, 5.17, 29.78], [1.76, 5.28, 29.74], [1.82, 1.97, 29.62], [4.53, 2.06, 29.61], [2.14, 5.16, 27.86], [4.29, 5.23, 27.79], [4.13, 1.88, 27.76], [2.23, 2.08, 27.56], [4.59, 3.3, 26.53], [1.6, 3.72, 26.78], [1.81, 0.17, 26.83], [4.63, 0.23, 27.09], [2.25, 8.31, 45.06], [4.24, 8.36, 45.21], [4.08, 11.85, 44.73], [2.34, 11.95, 45.09], [4.78, 6.62, 44.28], [1.8, 6.67, 44.25], [1.86, 10.17, 44.22], [4.56, 10.16, 44.12], [2.14, 6.66, 42.28], [4.3, 6.74, 42.24], [4.18, 10.19, 42.19], [2.31, 10.3, 42.19], [4.74, 11.78, 41.39], [1.76, 11.86, 41.32], [1.86, 8.53, 41.27], [4.56, 8.57, 41.22], [2.12, 11.86, 39.41], [4.29, 11.91, 39.39], [4.19, 8.56, 39.33], [2.31, 8.65, 39.27], [4.74, 10.13, 38.48], [1.75, 10.22, 38.42], [1.86, 6.87, 38.36], [4.56, 6.92, 38.34], [2.12, 10.22, 36.51], [4.29, 10.27, 36.49], [4.19, 6.92, 36.43], [2.31, 7.01, 36.37], [4.74, 8.49, 35.58], [1.75, 8.58, 35.52], [1.86, 12.07, 35.46], [4.56, 12.12, 35.43], [2.12, 8.58, 33.61], [4.29, 8.63, 33.58], [4.19, 12.12, 33.52], [2.31, 12.21, 33.46], [4.74, 6.85, 32.68], [1.75, 6.94, 32.61], [1.86, 10.43, 32.55], [4.56, 10.48, 32.53], [2.16, 6.93, 30.69], [4.36, 6.99, 30.64], [4.21, 10.5, 30.65], [2.32, 10.56, 30.59], [4.72, 12.04, 29.76], [1.73, 12.15, 29.82], [1.95, 8.79, 29.64], [4.68, 8.93, 29.67], [2.12, 12.14, 28.01], [4.35, 12.05, 27.68], [4.39, 8.76, 27.77], [2.56, 8.91, 27.63], [0.34, 10.09, 26.49], [2.03, 10.55, 27.05], [1.84, 6.99, 26.72], [4.82, 7.07, 27.28]], "largest_force_eV_per_A": 0.042}, "notes_on_the_results": {"warnings": ["Alone, the slab of SiO₂ has states deep in its gap, as a face that isn't fully reconstructed does. Its bare levels, the dipole and the work may therefore be far from a real surface's, and so may the line-up where the crystals hardly bond.", "Alone, the slab of SiO₂ has rearranged, moving an atom of O by 1.9 Å. Its bare levels are that slab's, and the work is measured against it."]}, "run_times": ["structure search with the learned potential PET-MAD and D3 (220 atoms): 747 s on 16 vCPUs (AMD EPYC).", "r²SCAN+rVV10 potentials and edges of a bulk crystal in our DFT code, 2 runs (8 to 9 atoms): 4 to 8 s each on 16 vCPUs (AMD EPYC).", "HSE06 band edges of a bulk crystal in our DFT code, 2 runs (8 to 9 atoms): 5 to 16 s each on 16 vCPUs (AMD EPYC).", "r²SCAN+rVV10 relaxation of a slab in our DFT code, 3 runs (108 to 220 atoms): 66 to 551 s each on 16 vCPUs (AMD EPYC, Intel Xeon).", "r²SCAN+rVV10 single point of a slab in our DFT code, 3 runs (108 to 220 atoms): 42 to 138 s each on 16 vCPUs (AMD EPYC)."]}